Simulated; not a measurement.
{"formula": "SrTiSi3O9", "space_group": "P-6c2", "property": "Raman spectrum", "method": {"name": "harmonic modes at Γ, from force constants, Born charges and Raman tensors by perturbation theory in r²SCAN, with Placzek's formula for a powder's areas at 532 nm and 300 K, off resonance", "program": "The DFT code, with our own scripts for the modes, their symmetries and their areas", "known_error": "In our tests on 40 insulators, half of 110 measured Raman lines were met within 1.4%, and nine in ten within 7%; the line of largest area was the one that is measured strongest in 8 of 10 crystals (whose spectra we took from memory), and no efficiency was set against a measured one."}, "notes": ["Strongest means of largest area. Widths aren't calculated, and a narrow line may stand taller.", "Only a few kinds of bond are examined in naming a mode's motion, so it may also stretch others.", "Polar modes are given at their transverse frequencies, with only the Raman area that is scattered within about 15 cm⁻¹ of those. Their longitudinal and oblique waves scatter at other frequencies, and are left out of the lines, the total and the shares.", "Stability away from Γ wasn't calculated.", "The remaining notes are on the crystal's structure and ground state.", "In a wide-gap oxide of Ti, V, Nb, Ta, Mo or W, the gap in r²SCAN is typically 0 to 15% below the measured edge of absorption, by our tests."], "caution": "Some of these results are doubtful; see the notes after them.", "values": {"lines_allowed_by_symmetry": 34, "strongest_line_cm-1": 937, "strongest_line_percent_of_area": 15, "strongest_line_efficiency_1e-9_per_cm_per_sr": 40, "total_efficiency_1e-9_per_cm_per_sr": 260, "lines": [{"frequency_cm-1": 86, "symmetry": "E″", "area_percent_of_strongest": 9, "kinetic_energy_and_motion": "Sr 90%"}, {"frequency_cm-1": 117, "symmetry": "E′", "area_percent_of_strongest": 2, "kinetic_energy_and_motion": "Sr 74%, O 16%"}, {"frequency_cm-1": 138, "symmetry": "E″", "area_percent_of_strongest": 27, "kinetic_energy_and_motion": "O 84%; turns Si₃O₉ groups"}, {"frequency_cm-1": 150, "symmetry": "E″", "area_percent_of_strongest": 7, "kinetic_energy_and_motion": "O 94%"}, {"frequency_cm-1": 156, "symmetry": "E′", "area_percent_of_strongest": 17, "kinetic_energy_and_motion": "O 61%, Si 38%; shifts Si₃O₉ groups"}, {"frequency_cm-1": 200, "symmetry": "E″", "area_percent_of_strongest": 36, "kinetic_energy_and_motion": "O 80%; bends Si₃O₉ groups"}, {"frequency_cm-1": 213, "symmetry": "E″", "area_percent_of_strongest": 60, "kinetic_energy_and_motion": "Ti 52%, O 34%"}, {"frequency_cm-1": 230, "symmetry": "E″", "area_percent_of_strongest": "<1", "kinetic_energy_and_motion": "O 89%"}, {"frequency_cm-1": 267, "symmetry": "A1′", "area_percent_of_strongest": 74, "kinetic_energy_and_motion": "O 53%, Si 47%; turns Si₃O₉ groups"}, {"frequency_cm-1": 270, "symmetry": "E′", "area_percent_of_strongest": 2, "kinetic_energy_and_motion": "O 54%, Ti 27%, Si 18%; bends Si₃O₉ groups"}, {"frequency_cm-1": 300, "symmetry": "E′", "area_percent_of_strongest": "<1", "kinetic_energy_and_motion": "O 83%, Si 17%; bends Si₃O₉ groups"}, {"frequency_cm-1": 336, "symmetry": "A1′", "area_percent_of_strongest": 15, "kinetic_energy_and_motion": "O 79%, Si 21%; bends Si₃O₉ groups"}, {"frequency_cm-1": 351, "symmetry": "E′", "area_percent_of_strongest": 14, "kinetic_energy_and_motion": "O 50%, Ti 28%, Si 22%; bends Si₃O₉ groups"}, {"frequency_cm-1": 369, "symmetry": "E′", "area_percent_of_strongest": 7, "kinetic_energy_and_motion": "O 85%; bends Si₃O₉ groups"}, {"frequency_cm-1": 374, "symmetry": "E″", "area_percent_of_strongest": 39, "kinetic_energy_and_motion": "O 77%; bends Si₃O₉ groups"}, {"frequency_cm-1": 391, "symmetry": "E′", "area_percent_of_strongest": 2, "kinetic_energy_and_motion": "O 86%; bends Si₃O₉ groups"}, {"frequency_cm-1": 397, "symmetry": "E″", "area_percent_of_strongest": 19, "kinetic_energy_and_motion": "O 95%; bends Si₃O₉ groups"}, {"frequency_cm-1": 439, "symmetry": "E′", "area_percent_of_strongest": "<1", "kinetic_energy_and_motion": "O 74%, Si 25%; bends Si₃O₉ groups"}, {"frequency_cm-1": 473, "symmetry": "E′", "area_percent_of_strongest": 12, "kinetic_energy_and_motion": "O 58%, Ti 24%, Si 18%; bends Si₃O₉ groups"}, {"frequency_cm-1": 504, "symmetry": "E″", "area_percent_of_strongest": 6, "kinetic_energy_and_motion": "O 70%, Si 30%; bends Si₃O₉ groups"}, {"frequency_cm-1": 534, "symmetry": "E″", "area_percent_of_strongest": "<1", "kinetic_energy_and_motion": "O 55%, Si 26%, Ti 19%; bends Si₃O₉ groups"}, {"frequency_cm-1": 538, "symmetry": "A1′", "area_percent_of_strongest": 40, "kinetic_energy_and_motion": "O 84%, Si 16%; bends Si₃O₉ groups"}, {"frequency_cm-1": 577, "symmetry": "A1′", "area_percent_of_strongest": 71, "kinetic_energy_and_motion": "O 87%; bends Si₃O₉ groups"}, {"frequency_cm-1": 643, "symmetry": "A1′", "area_percent_of_strongest": 7, "kinetic_energy_and_motion": "Si 54%, O 46%; stretches Si–O symmetrically"}, {"frequency_cm-1": 760, "symmetry": "E′", "area_percent_of_strongest": 1, "kinetic_energy_and_motion": "Si 55%, O 45%; stretches Si–O"}, {"frequency_cm-1": 765, "symmetry": "E′", "area_percent_of_strongest": 3, "kinetic_energy_and_motion": "Si 56%, O 43%; stretches Si–O"}, {"frequency_cm-1": 911, "symmetry": "E′", "area_percent_of_strongest": 3, "kinetic_energy_and_motion": "O 67%, Si 33%; stretches Si–O symmetrically"}, {"frequency_cm-1": 932, "symmetry": "E′", "area_percent_of_strongest": 15, "kinetic_energy_and_motion": "O 70%, Si 29%; stretches Si–O symmetrically"}, {"frequency_cm-1": 937, "symmetry": "E″", "area_percent_of_strongest": 100, "kinetic_energy_and_motion": "O 58%, Si 42%; stretches Si–O antisymmetrically"}, {"frequency_cm-1": 957, "symmetry": "E″", "area_percent_of_strongest": 49, "kinetic_energy_and_motion": "O 62%, Si 38%; stretches Si–O antisymmetrically"}, {"frequency_cm-1": 999, "symmetry": "A1′", "area_percent_of_strongest": 1, "kinetic_energy_and_motion": "O 77%, Si 23%; stretches Si–O antisymmetrically"}, {"frequency_cm-1": 1044, "symmetry": "E′", "area_percent_of_strongest": 4, "kinetic_energy_and_motion": "O 85%, Si 15%; stretches Si–O"}, {"frequency_cm-1": 1048, "symmetry": "E′", "area_percent_of_strongest": 1, "kinetic_energy_and_motion": "O 84%; stretches Si–O"}, {"frequency_cm-1": 1049, "symmetry": "A1′", "area_percent_of_strongest": 12, "kinetic_energy_and_motion": "O 75%, Si 25%; stretches Si–O"}], "optical_modes_by_where_symmetry_allows_them": {"Raman": "7A1′ + 12E″", "infrared": "6A2″", "Raman and infrared": "15E′", "neither Raman nor infrared": "5A1″ + 9A2′"}, "mean_electronic_permittivity": 3.09}, "structure": {"cell": {"a": 6.515, "c": 9.82}, "sites": [["Sr", "2a", 0, 0, 0], ["Ti", "2c", "1/3", "2/3", 0], ["Si", "6k", 0.4383, 0.0429, 0.25], ["O", "6k", 0.4104, 0.2791, 0.25], ["O", "12l", 0.0978, 0.4086, 0.1124]], "relaxed_in": "r²SCAN", "starting_structure": "a guess, made by putting other elements into a known structure and scaling its cell"}, "ground_state": {"method": "r²SCAN", "program": "dft", "energy_above_hull_meV_per_atom": 8, "magnetic_order": "none"}, "notes_on_the_results": {"notes": ["The line at 267 cm⁻¹ is 74% as strong as the strongest, so the calculation's error could make them change places.", "For the three strongest lines, the sites with at least 15% of the kinetic energy are: O2 (58%) and Si (42%) in the E″ line at 937 cm⁻¹; Si (47%), O2 (37%) and O1 (17%) in the A1′ line at 267 cm⁻¹; O1 (71%) and O2 (16%) in the A1′ line at 577 cm⁻¹. An element's sites are numbered in the structure's order."]}, "run_times": {"this_property": ["r²SCAN DFPT Γ-point phonons, permittivity and Born charges with their ground state (28 atoms, 48 k-points, further k-points of its own for the field's response): 87 s on 16 vCPUs (Intel Xeon).", "r²SCAN DFPT Raman tensors and χ⁽²⁾ with their ground state (28 atoms, 18 k-points, further k-points of its own for the field's response): 88 s on 16 vCPUs (Intel Xeon).", "Together these used 47 vCPU-minutes."]}}